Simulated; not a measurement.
{"formula": "AcH(CN2)", "space_group": "P2_1/m", "property": "band gap", "method": {"name": "HSE06, without phonons or spin–orbit coupling, but for the values that name the coupling", "program": "dft", "known_error": "In our tests on crystals other than halides to which it gave 4 to 6 eV, HSE06 missed 14 measured band gaps by 0.4 eV on average, nearly always too narrow, and 28 edges of absorption by as much, either way."}, "notes": ["HSE06's band edges were sought on its k-mesh, at points where the ground state's bands lie at or near their edges, and where its own levels pointed to a narrower gap. So a place that symmetry doesn't fix is usually taken from those bands, and is only rough.", "The change that spin–orbit coupling makes to the gap is from HSE06 made self-consistent with it.", "Coordinates of k are in the reciprocal axes of the conventional cell."], "structure": {"cell": {"a": 5.515, "b": 4.065, "c": 6.645, "beta": 104}, "sites": [["Ac", "2e", 0.1858, 0.25, 0.2997], ["C", "2e", 0.3315, 0.25, 0.8055], ["N", "2e", 0.1572, 0.25, 0.8905], ["N", "2e", 0.4996, 0.25, 0.713], ["H", "2e", 0.857, 0.25, 0.4883]], "relaxed_in": "r²SCAN", "starting_structure": "a guess, made by putting other elements into another crystal's structure, and relaxing or resizing it with learned potentials"}, "values": {"band_gap_eV": 4.56, "gap_type": "indirect", "valence_top_at": "near k = (0.36, 0.03, −0.57)", "conduction_bottom_at": "near k = (0.5, 0.17, 0)", "least_direct_gap_eV": 4.64, "least_direct_gap_at": "near k = (0.5, 0.17, 0)", "band_gap_with_spin_orbit_eV": 4.55, "least_direct_gap_with_spin_orbit_eV": 4.63}, "ground_state": {"method": "r²SCAN", "program": "dft", "energy_above_hull_meV_per_atom": 0, "band_gap_eV": 3.9, "band_gap_with_spin_orbit_eV": 3.9, "magnetic_order": "none"}, "run_times": {"this_property": ["HSE06 single point with band energies, 2 runs (10 atoms): 11 s (50 k-points, bands at 10 k-points) and 26 s (24 k-points, bands at 2 k-points) on 16 vCPUs.", "HSE06+SOC single point with band energies (10 atoms, 24 k-points, bands at 2 k-points): 3.2 min on 32 vCPUs (AMD EPYC).", "Together these used 1.9 vCPU-hours."]}}